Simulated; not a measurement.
{"formula": "Y2AlSn2", "space_group": "Immm", "property": "Bader charges", "method": {"name": "r²SCAN, with Bader's analysis of the density", "program": "our DFT code", "known_error": "In our tests on over 100 crystals, our DFT code's and VASP's mean charges of an element differed by 0.01 e in the median, and by about 0.3 e at most, in perchlorates, where our DFT code's match a calculation with all the electrons."}, "notes": ["A Bader charge is not an oxidation state: in a salt it's usually smaller, and in an alloy it also counts how the atoms share the space.", "Our own script averages the atoms' charges, and gives any maximum of the density on a bond between two like atoms of a non-metal or metalloid to those atoms.", "Electrons between the atoms, as in an electride, count as an atom's unless the density has a maximum there.", "The values leave out spin–orbit coupling."], "values": {"mean_charges_e": {"Y": 1.55, "Al": 0.19, "Sn": -1.64}, "mean_basin_volumes_Å3": {"Y": 18.0, "Al": 21.0, "Sn": 35.0}}, "structure": {"cell": {"a": 4.268, "b": 6.597, "c": 9.023}, "sites": [["Y", "4i", 0, 0, 0.2842], ["Al", "2b", 0, 0.5, 0.5], ["Sn", "4g", 0, 0.2797, 0]], "relaxed_in": "r²SCAN", "starting_structure": "a guess, made by putting other elements into another crystal's structure, and relaxing or resizing it with learned potentials"}, "ground_state": {"method": "r²SCAN", "program": "our DFT code", "energy_above_hull_meV_per_atom": 63, "magnetic_order": "none"}, "run_times": {"this_property": ["Our DFT code, r²SCAN single point with Bader charges (5 atoms, 720 k-points): 12 s on 4 vCPUs (AMD EPYC)."]}}